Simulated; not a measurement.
{"property": "segregation of a dopant, solute or vacancy to a planar fault", "host": "ZnO", "host_structure": "wurtzite", "fault": "I2 stacking fault on (0 0 0 1)", "guest": "F on a site of O, at a charge of +1", "series": ["Guests on sites of O at the I2 stacking fault on (0 0 0 1) in wurtzite ZnO"], "definition": "A segregation energy is that of the cell with the guest at a site, less that with it at the reference, 12.7 Å from the fault's middle. A negative one means that the fault binds the guest. The cell has a uniform background of opposite charge, and no free carriers. The record is for this charge alone, which needn't be the stable one. The fault is polar: in r²SCAN an electron's potential energy steps by −0.168 eV across it, as the height rises towards the cation face. So a positive guest lies 0.168 eV higher anywhere above the fault, until free carriers screen the step. Its energies are shifted to count from the crystal on the other side, with the repeated cell's own field taken out. Every method takes r²SCAN's step, so they agree more than they otherwise would.", "method": "r²SCAN, with plane waves and PAW, in a fixed periodic cell of 240 sites, in which the faults lie 26 Å apart and the guest 11.2 Å from its images. The learned potential PET-MAD, which knows no charge, relaxed 24 starts, with the guest or its neighbours pushed off each site. r²SCAN relaxed every atom, from each ideal site, shaken and without symmetry. The plane waves faded out smoothly about a cutoff of 570 eV, with Gaussian smearing of 0.01 eV, and energies are taken to zero width. The k-mesh was 2×2×1, shifted off Γ. The DFT code's search for lower electronic states ran on each final structure, and included magnetic ones. HSE06 and PBEsol repeated the main sites as single points on r²SCAN's structures, at 510 and 510 eV. The structures were scaled by 0.999 for PBEsol, which brings the pure host to that functional's own volume. There is no spin–orbit coupling, and no vibration or temperature. Neighbours are listed out to 2.40 Å, or to 1.22 times the nearest one's distance if that is more.", "known_errors": "No segregation energy has been checked against a measurement. Wider or longer cells moved ten guests' energies by 0.003 eV (3%) on average, and at most by 0.019. A search with about three times the starts, and harder shakes, changed one of 32 cases drawn at random by over 0.01 eV: an interstitial H, by 0.08. None of those guests had a lone pair.", "segregation_energy_on_the_site_nearest_the_fault's_middle_eV": {"r2SCAN": 0.064, "HSE06": 0.051, "PBEsol": 0.07}, "agreement": "The methods agree on the sign. They span 0.019, or 31% of their mean size.", "lowest_site_near_the_fault": {"height_ang": -2.93, "segregation_energy_eV": {"r2SCAN": 0.0, "HSE06": -0.012, "PBEsol": 0.008}}, "sites": [{"height_ang": -0.32, "segregation_energy_eV": {"r2SCAN": 0.064, "HSE06": 0.051, "PBEsol": 0.07}, "r2SCAN": {"without_the_guest": {"stacking": "cubic", "neighbours_ang": "3 Zn at 1.972, 1 Zn at 1.982", "bader_charge_e": -1.28}, "neighbours_ang": "3 Zn at 2.166, 1 Zn at 2.219", "move_off_the_site_ang": 0.0, "bader_charge_e": -0.8, "gap_on_a_mesh_that_misses_the_band_edges_eV": 1.59}}, {"height_ang": 2.3, "segregation_energy_eV": {"r2SCAN": 0.155, "HSE06": 0.157, "PBEsol": 0.152}, "r2SCAN": {"without_the_guest": {"stacking": "cubic", "neighbours_ang": "3 Zn at 1.972, 1 Zn at 1.982", "bader_charge_e": -1.29}, "neighbours_ang": "3 Zn at 2.167, 1 Zn at 2.208", "move_off_the_site_ang": 0.01, "bader_charge_e": -0.81, "gap_on_a_mesh_that_misses_the_band_edges_eV": 1.56}}, {"height_ang": -2.93, "segregation_energy_eV": {"r2SCAN": 0.0, "HSE06": -0.012, "PBEsol": 0.008}, "r2SCAN": {"without_the_guest": {"stacking": "hexagonal", "neighbours_ang": "3 Zn at 1.972, 1 Zn at 1.977", "bader_charge_e": -1.29}, "neighbours_ang": "3 Zn at 2.165, 1 Zn at 2.201", "move_off_the_site_ang": 0.01, "bader_charge_e": -0.8, "gap_on_a_mesh_that_misses_the_band_edges_eV": 1.64}}, {"height_ang": 4.91, "segregation_energy_eV": {"r2SCAN": 0.175}, "r2SCAN": {"without_the_guest": {"stacking": "hexagonal", "neighbours_ang": "3 Zn at 1.971, 1 Zn at 1.977", "bader_charge_e": -1.29}, "neighbours_ang": "3 Zn at 2.166, 1 Zn at 2.188", "move_off_the_site_ang": 0.01, "bader_charge_e": -0.81, "gap_on_a_mesh_that_misses_the_band_edges_eV": 1.56}}, {"height_ang": -10.75, "segregation_energy_eV": {"r2SCAN": 0.0}, "r2SCAN": {"without_the_guest": {"stacking": "hexagonal", "neighbours_ang": "3 Zn at 1.971, 1 Zn at 1.977", "bader_charge_e": -1.29}, "neighbours_ang": "3 Zn at 2.164, 1 Zn at 2.202", "move_off_the_site_ang": 0.01, "bader_charge_e": -0.81, "gap_on_a_mesh_that_misses_the_band_edges_eV": 1.71}}, {"height_ang": 12.73, "role": "the reference", "stands_at_eV": 0.168, "r2SCAN": {"without_the_guest": {"stacking": "hexagonal", "neighbours_ang": "3 Zn at 1.971, 1 Zn at 1.977", "bader_charge_e": -1.29}, "neighbours_ang": "3 Zn at 2.164, 1 Zn at 2.202", "move_off_the_site_ang": 0.01, "bader_charge_e": -0.81, "gap_on_a_mesh_that_misses_the_band_edges_eV": 1.66}}], "clean_fault_r2SCAN": {"energy_mJ_per_m2": 68.4, "expansion_along_the_normal_ang": 0.025, "volume_for_each_site_ang3": 11.82}, "perfect_crystal_r2SCAN": {"space_group": "P6_3mc (186)", "unstrained_cell_to_which_the_indices_refer": {"a_ang": 3.236, "b_ang": 3.236, "c_ang": 5.212, "alpha": 90.0, "beta": 90.0, "gamma": 120.0}, "bulk_modulus_at_fixed_shape_and_sites_GPa": 150, "unstrained_gap_eV": 1.26}, "structures_r2SCAN": {"about": "The atoms are those nearest the guest, in Å from it, with z along the fault's normal.", "cell_ang": [[9.707, -5.604, 0.0], [0.0, 11.208, 0.0], [-1.618, -0.934, 26.083]], "at_a_height_of_-0.32_ang": ["F 0.000 0.000 0.000", "Zn 1.778 1.026 0.690", "Zn 0.000 -2.053 0.689", "Zn -1.778 1.027 0.690", "Zn 0.000 0.000 -2.219", "O 1.611 0.930 2.609", "O 0.000 -1.860 2.609", "O -1.611 0.930 2.609", "O -1.627 -0.940 -2.616", "O 1.627 -0.940 -2.616", "O 0.000 1.878 -2.616", "O 1.609 2.808 -0.017", "O 3.237 -0.011 -0.017", "O -1.628 -2.798 -0.017", "O 1.628 -2.798 -0.017", "O -3.237 -0.011 -0.017", "O -1.609 2.809 -0.017"], "at_the_reference": ["F 0.000 0.000 0.000", "Zn -1.777 1.026 0.686", "Zn 0.000 -2.052 0.687", "Zn 1.777 1.026 0.687", "Zn 0.000 0.000 -2.202", "O -1.614 0.931 2.604", "O 0.000 -1.864 2.604", "O 1.614 0.931 2.604", "O 1.627 0.940 -2.597", "O 0.000 -1.879 -2.597", "O -1.627 0.940 -2.597", "O 1.608 2.810 -0.013", "O 3.237 -0.012 -0.013", "O -1.629 -2.797 -0.014", "O 1.629 -2.797 -0.013", "O -3.237 -0.012 -0.013", "O -1.608 2.810 -0.013", "Zn 0.000 0.000 3.259"]}, "run_times": ["r²SCAN relaxation of the perfect crystal, in the DFT code (4 atoms): 13 s on 8 vCPUs (AMD EPYC).", "r²SCAN relaxation of a fault, with single points of it and of the perfect crystal, in the DFT code, 2 runs (20 to 36 atoms): 61 to 100 s each on 16 vCPUs (AMD EPYC).", "a search of a guest's sites and forms on the learned potential PET-MAD (240 atoms): 158 s on 16 vCPUs (AMD EPYC).", "r²SCAN runs of the wide cell without a guest, in the DFT code, 2 runs (240 atoms): 91 to 207 s each on 16 vCPUs (AMD EPYC, Intel Xeon).", "r²SCAN relaxation and single point of a guest at one site, in the DFT code, 6 runs (240 atoms): 554 to 1,779 s each on 16 vCPUs (AMD EPYC, Intel Xeon).", "HSE06 single points on r²SCAN's structures, in the DFT code (240 atoms): 4,574 s on 32 vCPUs (AMD EPYC 9755).", "PBEsol search for the perfect crystal's volume, in the DFT code (4 atoms): 4 s on 8 vCPUs (AMD EPYC).", "PBEsol single points on r²SCAN's structures, in the DFT code, 4 runs (240 atoms): 199 to 943 s each on 16 vCPUs (AMD EPYC, AMD EPYC 9755, Intel Xeon, Intel Xeon 6975P-C)."]}